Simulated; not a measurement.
{"reaction": "ZrHF3 + BH3 → ZrH2F2 + BH2F", "what": "Exchange of ligands in the gas: F on Zr changes places with H on the B of BH3.", "about": "One reaction of two uncharged molecules in the gas. The first is a precursor for atomic layer or chemical vapour deposition, a fragment of one or the product of its earlier exchanges, and the other a co-reactant, etchant, by-product or radical that it may meet. Such reactions run where doses overlap, and are only analogues of those on a surface. The reaction was listed by rule, so the same pair may react faster in another way, and its molecules may never have been made. Each is taken as a monomer, though some, such as BH3 and many of Al's, dimerise. Formulas show which atoms are joined, and no multiple bonds.", "method": {"program": "PySCF 2.15.1, in Gaussian basis sets with density fitting. Elements beyond Kr have scalar-relativistic core potentials, and lighter ones no relativity.", "search": "The learned potential OrbMol-v2 searched each molecule's shapes, conformers and spins. It sought the path from random guesses with the bonds half made, and by drawing the free molecules together, and followed each saddle down on both sides. Isomers of one complex are taken to interconvert freely.", "structures": "The lowest few forms of each molecule and the lowest path's saddles were relaxed in ωB97X-D3(BJ), in def2-TZVP with def2-SVP on C and H. So were that path's intermediates, and the reactants' complex and the deepest one where the potential binds them by over 34 kJ/mol, in one whole spin. That functional also gave the harmonic vibrations (by finite differences), the dipoles, the Mayer bond orders and the Hirshfeld charges, whose free atoms are spherical, spin-restricted Hartree–Fock ones.", "energies": "Single points on those structures in def2-TZVPD, with no counterpoise correction. ωB97M-V is the main method, and each molecule has the spin that is lowest in it. Open shells are unrestricted, and so is a singlet saddle, pair's complex or molecule with a partly filled d shell, where ωB97X-D3(BJ) finds that lower. Those states were tested for stability only in that functional, from which the others start. The d⁰ molecules of Cr, Ru and Os were tested too, unless a doubt says otherwise, but are taken as open shells only where all four functionals prefer that by 8 kJ/mol or more, since exact exchange favours it. Other singlet molecules are restricted and untested. r²SCAN has no exact exchange, and usually puts barriers too low. Spin–orbit coupling is left out, but for the levels of free O, OH and halogen atoms, which are from separate first-order PBE0 runs in our DFT code.", "CCSD(T)": "On restricted Hartree–Fock orbitals with a frozen core, in def2-TZVPP, plus MP2's change on going to def2-QZVPP. It isn't extrapolated to a complete basis. Transition metals' outer s and p shells, and the d shells of Ga to Br and In to I, are correlated in these valence bases with no counterpoise correction, which overbinds their saddles and complexes (by up to 26 kJ/mol, or 39%, in a few tests in MP2).", "thermal_terms": "Ideal gases at 1 bar, of rigid rotors with unscaled harmonic vibrations, each in one conformer. The entropy of modes under about 100 cm⁻¹ is damped by Grimme's formula. All the methods share these terms.", "rates": "Transition-state theory from the free reactants over each saddle, with Eckart's tunnelling. That is in series with their meeting, as hard spheres 5 Å across, and with the products' parting, by detailed balance with such a meeting (or for a single product, with its falling apart at kT/h). They're forward rates, in the limit of high pressure, with any complex in a steady state. An error of 10 kJ/mol changes one eightfold at 300 °C. The shared entropies' error can be tenfold too, and isn't in the spread."}, "known_errors": ["Against measurements on small molecules, ωB97M-V missed three of our five marks. Its reaction enthalpies are off by 7 kJ/mol on average (8%) in 27 cases with no transition metal, which passed, and by 20 (24%) in 14 with one, which missed. Its 16 rates of abstraction are off threefold on average, which passed. Its 12 other rates are off twentyfold, and their changes between like cases by 106%, which missed. The worst are its only two of transition metals: Ti(NMe2)4 with NH3 is ten million times too slow, for no known reason, and Fe(CO)4 with H2, which changes spin, 20,000 times too fast. Its 20 activation energies are off by 7 kJ/mol (42%), which missed. In that order CCSD(T), which lacks that Ti case, is off by 6%, 16%, elevenfold, eightfold and 21%. Four more cases have no calculated rate. Nearly all the rates are of silanes and germanes, and none is of Mo, W, Ru, Rh or Ir, nor of an exchange between centres, a silylation, an addition to an oxo or a transfer of O.", "In 47 random cases with a rate, most of them small, a separate search from other random starts gave one over ten times higher in 1 (2%), by 300,000 times, and over ten times lower in 2.", "DFT refines only the potential's lowest saddle for a stage, unless that fails. "], "molecules": {"ZrHF3": {"spin": "singlet", "reacting_bonds": ["Zr–F 1.90 Å, order 0.94"], "charges_e": ["Zr +0.95"], "dipole_D": 0.03, "symmetry_number": 3}, "BH3": {"spin": "singlet", "reacting_bonds": ["B–H 1.20 Å, order 0.98"], "charges_e": ["B +0.18"], "dipole_D": 0.0, "symmetry_number": 6}, "ZrH2F2": {"spin": "singlet", "reacting_bonds": ["Zr–H 1.85 Å, order 0.96"], "charges_e": ["Zr +0.87"], "dipole_D": 0.33, "symmetry_number": 2}, "BH2F": {"spin": "singlet", "reacting_bonds": ["B–F 1.32 Å, order 1.21"], "charges_e": ["B +0.26"], "dipole_D": 0.79, "symmetry_number": 2}}, "reaction_enthalpy_at_298_K_kJ_mol": {"ωB97M-V": 80.9, "PW6B95-D3(BJ)": 78.9, "PBE0-D3(BJ)": 80.8, "r²SCAN-D4": 87.6, "CCSD(T)": 86.6, "range": "8.7 kJ/mol, 10% of their mean size", "signs": "agree"}, "of_which_zero_point_kJ_mol": 0.1, "reaction_entropy_at_298_K_J_mol_K": 15.0, "ωB97M-V_reaction_free_energy_at_1_bar_kJ_mol": {"100 °C": 75.3, "200 °C": 73.9, "300 °C": 72.5, "400 °C": 71.2}, "paths": [{"whole_spin": "singlet", "tries": 64, "path": "The lowest found. A lower one may exist.", "stages": [{"no_barrier": "On the potential the free reactants can fall together into the products' complex with no barrier. ωB97X-D3(BJ) single points at 23 places on that approach, from +0 to -86 kJ/mol over those molecules in their lowest spins, show none over 4 kJ/mol, though one between two of them wouldn't show, and that functional and basis tend to bind more than ωB97M-V does."}], "lowest_complexes_found": [{"what": "the reactants' complex", "enthalpy_over_the_free_reactants_at_298_K_kJ_mol": {"ωB97M-V": -197.9, "PW6B95-D3(BJ)": -210.9, "PBE0-D3(BJ)": -216.6, "r²SCAN-D4": -218.8, "range": "20.9 kJ/mol, 10% of their mean size", "signs": "agree"}, "entropy_at_298_K_J_mol_K": -147.1, "parting": ["Zr–F 1.90 Å, order 0.95", "B–H 1.25 Å, order 0.73"], "forming": ["Zr–H 2.15 Å, order 0.23", "B–F 3.46 Å, order 0.00"], "other_bonds_between_the_two": ["Zr–B 2.31 Å, order 0.52", "Zr–H 2.15 Å, order 0.23", "H–B 1.25 Å, order 0.73"], "charge_on_the_first_reactants_atoms_e": 0.14}]}], "rates": {"no_saddle": "The methods enter only by the reaction's free energy, so their agreement says nothing of the rate's error.", "°C": [100, 200, 300, 400], "log10_rate_constant_cm3_per_molecule_and_s": {"ωB97M-V": [-19.9, -17.5, -15.9, -14.8], "PW6B95-D3(BJ)": [-19.6, -17.2, -15.7, -14.6], "PBE0-D3(BJ)": [-19.9, -17.5, -15.9, -14.7], "r²SCAN-D4": [-20.8, -18.2, -16.5, -15.3], "CCSD(T)": [-20.7, -18.1, -16.4, -15.2], "range": [1.2, 1.0, 0.8, 0.7]}, "ωB97M-V_log10_chance_per_collision": [-10.7, -8.3, -6.8, -5.7], "ωB97M-V_limited_at_300_°C_by": "the products' parting, so this is only a ceiling, and the need to line up can make the real rate far lower"}, "doubts": ["Some of these results are doubtful; see the notes after them."], "notes_on_the_results": {"doubts": ["At 100 °C and 1 bar a complex's free energy in ωB97M-V is 143 kJ/mol under both the free reactants' and the products'. So once collisions have cooled it the pair can be held there, and the products may come far more slowly than this rate, which counts only free reactants."]}, "run_times": ["search over shapes, conformers and spins, with the learned potential OrbMol-v2, 4 runs (4 to 5 atoms): 12 to 17 s each on 4 vCPUs (AMD EPYC, Intel Xeon).", "ωB97X-D3(BJ) relaxations and vibrations, and single points in four functionals, in PySCF, 4 runs (4 to 5 atoms): 14 to 95 s each on 4 vCPUs (AMD EPYC, Intel Xeon).", "search for a reaction's path, with the learned potential OrbMol-v2 (9 atoms): 123 s on 16 vCPUs (Intel Xeon).", "ωB97X-D3(BJ) single points along a path, in PySCF (9 atoms): 174 s on 8 vCPUs (AMD EPYC).", "ωB97X-D3(BJ) relaxation of a complex, its vibrations, and single points in four functionals, in PySCF (9 atoms): 233 s on 8 vCPUs (Intel Xeon).", "CCSD(T) in a triple-zeta basis, and MP2 in that and a quadruple-zeta one, in PySCF (5 atoms): 114 s on 8 vCPUs (AMD EPYC).", "CCSD(T) in a triple-zeta basis, and MP2 in that and a quadruple-zeta one, in PySCF, 3 runs (4 to 5 atoms): 5 to 118 s each on 4 vCPUs (AMD EPYC)."]}